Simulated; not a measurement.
{"material": "I-42m Ag₂ZnSnS₄(001) on Fd-3m La₂Sn₂O₇(100)", "family": "junctions of semiconductors and insulators", "design": {"substrate": "La2Sn2O7", "film": "Ag2ZnSnS4", "fit": 1}, "method": "One abrupt interface between two stoichiometric slabs in vacuum, at 0 K, with the film strained to the substrate. Indices are on the axes of each space group's standard setting. Each crystal was relaxed beforehand in r²SCAN+rVV10 in VASP. The learned potential PET-MAD ranked its faces and endings, and with D3 chose the arrangement, and but for magnetic metals and some other magnets set the film's thinning and inner displacements and each slab's far face, which DFT holds as they are. r²SCAN+rVV10 in our DFT code (PAW, 480 eV, dipole correction) relaxed up to 6 Å on each side of the interface, and the same atoms of each slab alone, for up to three pairs of endings. The values are those of the pair with the highest work of separation less the cost of its two cuts, which is the potential's less what the bare slabs gain in DFT. That pair's bare substrate is then looked up in a table, made once beforehand, of the slabs that this library's calculations relaxed for the same cut of that face. The lowest in the same cell and on the same k-mesh is taken, unless one on another mesh, or in a smaller cell that tiles this one, is clearly lower. Any with more paired anions is passed over. The table's slab is run as it stands, in this cell and on this k-mesh, and here it's 0.39 J/m² lower than the search's own. So the work of separation, the substrate's bare levels and the dipole are that slab's. The bare film is the search's own, and may not be its lowest. The field that carries the joined cell's band edges to the interface is still fitted with the search's own slab. Band edges are those of the unstrained bulk crystals in HSE06, plus any spin–orbit shift, lined up by the atoms' potentials in each slab's middle, and followed to the interface along any field there. The spin–orbit shifts of La₂Sn₂O₇ and Ag₂ZnSnS₄ are from r²SCAN in VASP.", "check_against_measurements": {"summary": "The valence offsets were compared with published measurements on 103 pairs, whatever face was measured, and the conduction offsets on 40, many of them derived from measured gaps. They were 0.91 and 0.93 eV off (root mean square). Half of the valence offsets were within 0.38 eV, but 19 missed by over 1 eV, and the worst by 3.9 eV. Sorted afterwards, those with a face that is said to be made neutral by a partly filled plane, or with a warning of a field, did no better than predicting no change, and those with a gap of over 6 eV were about 1.2 eV off. The work and the dipole are unchecked. About a fifth of the library was added after this comparison: most of its magnets, ordered alloys and semimetals, every crystal of over 24 atoms, and those with Pr, Nd or a noble gas.", "properties": {"valence offset": {"bar": "missed, with a mean error in a change of 0.92 eV, against a bar of 0.35 and 1.76 for predicting no change", "least_change_taken_as_resolved": "0.95 eV"}, "conduction offset": {"bar": "missed, with a mean error in a change of 0.70 eV, against a bar of 0.35 and 1.42 for predicting no change", "least_change_taken_as_resolved": "0.95 eV"}}}, "known_limit": "Our DFT code often warns that a k-mesh, which is shifted off Γ, lacks the crystal's symmetry. For 107 bulk crystals with that warning, the HSE06 gaps were within 0.1 eV of VASP's. Its effect on the slabs is untested.", "warnings": ["Nothing tests how far the two crystals would react in time, or whether this interface could be grown. Other faces, endings or oxygen contents can give very different values."], "caution": "Some of these results are doubtful; see the notes after them.", "substrate": {"formula": "La2Sn2O7", "space_group": "Fd-3m", "lattice_lengths_A": [10.705, 10.705, 10.705], "face": "(100)", "cells_in_the_ending": 1, "outer_planes_before_relaxing": "LaSn, O at 0.9 Å, O₅ at 1.3 Å, O at 1.8 Å (the cut goes through a plane of La₂Sn₂, and leaves it partly filled, with LaSn)", "on_the_relaxed_bare_face": "each element's outermost atom lies at a depth of 0.0 Å for O, 1.1 Å for La and 1.5 Å for Sn", "hse06_gap_eV": 4.44, "r2scan_rvv10_gap_without_spin_orbit_coupling_eV": 3.54, "spin_orbit_coupling_included": true, "bare_ionisation_energy_eV": null, "bare_electron_affinity_eV": null}, "film": {"formula": "Ag2ZnSnS4", "space_group": "I-42m", "lattice_lengths_A": [5.451, 5.451, 12.152], "face": "(001)", "cells_in_the_ending": 1, "outer_planes_before_relaxing": "Ag, S₂ at 1.6 Å (the cut goes through a plane of Ag₂, and leaves it partly filled, with Ag)", "on_the_relaxed_bare_face": "each element's outermost atom lies at a depth of 0.0 Å for Ag, 0.5 Å for S, 1.9 Å for Zn and 1.9 Å for Sn", "note": "The lattice lengths are the unstrained crystal's, and the bare levels the strained film's.", "hse06_gap_eV": 1.32, "r2scan_rvv10_gap_without_spin_orbit_coupling_eV": 0.64, "spin_orbit_coupling_included": true, "bare_ionisation_energy_eV": 5.55, "bare_electron_affinity_eV": 4.23}, "fit": "2 cells of Ag₂ZnSnS₄(001) on 1 of La₂Sn₂O₇(100), with [110] along [011], in 57.3 Å² and 141 atoms; the film is strained by −1.8% and −1.8% in the plane and +2.2% along its normal", "values": {"valence_offset_eV": 0.72, "conduction_offset_eV": -2.39, "work_of_separation_J_per_m2": 1.17, "shortest_distance_across_A": 2.23, "interface_dipole_eV": null, "alignment": "straddling (type I), with the lower conduction edge in Ag₂ZnSnS₄ and the higher valence edge in Ag₂ZnSnS₄"}, "standard_errors": {"valence_offset_eV": 0.13, "conduction_offset_eV": 0.13, "interface_dipole_eV": null}, "definitions": {"valence_offset_eV": "The film's valence edge less the substrate's.", "conduction_offset_eV": "The film's conduction edge less the substrate's.", "work_of_separation_J_per_m2": "The energy to part the interface into two relaxed slabs, with the film still strained.", "shortest_distance_across_A": "The shortest distance between an atom of the substrate and one of the film.", "interface_dipole_eV": "How far joining raises the film's levels against the substrate's, from where a common vacuum level puts them.", "standard_errors": "Rough allowances for tied endings, a field in a slab, charge in r²SCAN's bands or a semimetal's gap on the k-mesh. They aren't statistical, and leave out the method's own error."}, "search": ["the learned potential PET-MAD, with D3's dispersion, relaxed 64 placings of 3 pairs of endings, and has a work of separation of 1.52 J/m² for this one, against its own bare slabs", "La₂Sn₂O₇ ends, before relaxing and in one cell of its face, in LaSn, O at 0.9 Å, O₅ at 1.3 Å, O at 1.8 Å (the cut goes through a plane of La₂Sn₂, and leaves it partly filled, with LaSn)", "Ag₂ZnSnS₄ ends, before relaxing and in one cell of its face, in Ag, S₂ at 1.6 Å (the cut goes through a plane of Ag₂, and leaves it partly filled, with Ag)"], "other_endings": ["with La₂Sn₂O₇ ending in O, LaSn at 1.3 Å, O at 2.2 Å, O₄ at 2.7 Å (the cut goes through a plane of O₅, and leaves it partly filled, with O), the search's own cells rank 0.35 J/m² behind in the same DFT, and that pair was taken no further", "with La₂Sn₂O₇ ending in O₂, LaSn at 1.3 Å, O at 2.2 Å, O₃ at 2.7 Å (the cut goes through a plane of O₅, and leaves it partly filled, with O₂), the search's own cells rank 1.00 J/m² behind in the same DFT, and that pair was taken no further"], "bonding": "shortest distance across 2.23 Å (Ag–O, the film's atom first); contacts within 1.17 times their covalent radii and 0.7 Å of both atoms' shortest: Ag–O 7.0 per nm² at 2.23–2.36 Å, S–Sn 3.5 per nm² at 2.72–2.77 Å, S–La 3.5 per nm² at 3.03–3.06 Å", "structure": {"cell_A": [[7.569, 0.0, 0.0], [0.0, 7.569, 0.0], [0.0, 0.0, 56.0]], "symbols": "La Sn O O O O O O O La La Sn Sn O O O O O O O La La Sn Sn O O O O O O O La La Sn Sn O O O O O O O La La Sn Sn O O O O O O O La La Sn Sn O O O O O O O La La Sn Sn O O O O O O O La Sn Ag S S Zn Sn S S Ag Ag S S Zn Sn S S Ag Ag S S Zn Sn S S Ag Ag S S Zn Sn S S Ag Ag S S Zn Sn S S Ag Ag S S Zn Sn S S Ag Ag S S Zn Sn S S Ag Ag S S Zn Sn S S Ag", "substrate_atoms": 77, "positions_from_the_learned_potential_A": [[7.56, 5.15, 6.88], [3.79, 1.86, 6.86], [3.79, 7.56, 7.42], [7.57, 7.23, 7.65], [5.38, 2.33, 7.9], [2.0, 5.3, 7.94], [5.57, 5.29, 7.94], [2.19, 2.33, 7.89], [7.57, 3.7, 8.68], [5.71, 7.5, 8.99], [1.86, 7.49, 8.98], [1.9, 3.81, 9.33], [5.67, 3.8, 9.33], [3.78, 3.8, 10.13], [3.78, 7.56, 10.45], [5.98, 5.35, 10.65], [1.6, 2.23, 10.62], [5.97, 2.23, 10.62], [1.59, 5.35, 10.65], [7.57, 0.0, 11.01], [3.78, 1.86, 11.85], [3.78, 5.72, 11.87], [7.57, 5.7, 11.9], [7.57, 1.88, 11.88], [0.0, 3.78, 12.77], [3.78, 3.78, 13.24], [1.55, 6.02, 13.24], [6.02, 1.55, 13.24], [1.55, 1.55, 13.24], [6.02, 6.02, 13.24], [3.78, 0.0, 13.72], [1.89, 3.78, 14.58], [5.68, 3.78, 14.58], [5.68, 0.0, 14.58], [1.89, 0.0, 14.58], [0.0, 7.57, 15.44], [7.57, 3.78, 15.92], [2.23, 1.55, 15.92], [5.34, 6.02, 15.92], [2.23, 6.02, 15.92], [5.34, 1.55, 15.92], [3.78, 3.78, 16.4], [0.0, 5.68, 17.26], [0.0, 1.89, 17.26], [3.78, 1.89, 17.26], [3.78, 5.68, 17.26], [3.78, 0.0, 18.12], [0.0, 7.57, 18.6], [5.34, 2.23, 18.6], [2.23, 5.34, 18.6], [5.34, 5.34, 18.6], [2.23, 2.23, 18.6], [0.0, 3.78, 19.07], [5.64, 0.0, 19.93], [1.92, 7.57, 19.94], [1.91, 3.78, 19.94], [5.66, 3.78, 19.92], [3.78, 3.78, 20.83], [3.79, 7.56, 21.36], [6.0, 5.35, 21.22], [1.58, 2.2, 21.25], [6.01, 2.22, 21.21], [1.58, 5.37, 21.25], [7.56, 7.57, 21.71], [3.81, 1.91, 22.74], [3.81, 5.66, 22.75], [7.56, 5.68, 22.51], [7.56, 1.89, 22.51], [0.13, 3.78, 23.25], [3.98, 3.78, 24.16], [1.44, 6.04, 23.97], [6.02, 1.73, 23.85], [1.44, 1.54, 23.97], [6.04, 5.84, 23.88], [3.73, 0.0, 24.48], [6.1, 3.77, 25.0], [1.89, 7.57, 25.14], [1.74, 7.48, 49.14], [3.99, 7.46, 48.69], [3.27, 3.72, 48.69], [3.63, 5.59, 47.28], [3.63, 1.8, 47.21], [1.81, 5.61, 45.8], [5.45, 5.57, 45.8], [5.53, 7.48, 44.12], [1.74, 7.48, 44.12], [3.63, 3.64, 42.44], [3.64, 7.54, 42.44], [3.62, 1.8, 41.02], [3.62, 5.59, 41.02], [5.57, 5.58, 39.59], [1.68, 5.59, 39.59], [1.74, 7.48, 37.92], [5.53, 7.48, 37.91], [3.63, 7.42, 36.24], [3.64, 3.76, 36.24], [3.62, 5.59, 34.81], [3.62, 1.8, 34.81], [1.79, 5.58, 33.39], [5.46, 5.59, 33.38], [5.53, 7.48, 31.71], [1.74, 7.48, 31.71], [3.61, 3.64, 30.0], [3.61, 7.55, 30.03], [3.61, 1.79, 28.58], [3.61, 5.61, 28.6], [5.54, 5.74, 27.23], [1.67, 5.64, 27.08], [1.86, 3.78, 25.11], [5.52, 3.7, 49.14], [0.2, 3.67, 48.69], [7.06, 7.5, 48.69], [7.42, 1.8, 47.28], [7.42, 5.59, 47.21], [5.59, 1.83, 45.8], [1.67, 1.78, 45.8], [1.74, 3.69, 44.12], [5.53, 3.69, 44.12], [7.41, 7.42, 42.44], [7.42, 3.76, 42.44], [7.41, 5.59, 41.02], [7.41, 1.8, 41.02], [1.79, 1.8, 39.59], [5.46, 1.81, 39.59], [5.53, 3.69, 37.92], [1.74, 3.69, 37.91], [7.41, 3.64, 36.24], [7.42, 7.54, 36.24], [7.41, 1.8, 34.81], [7.41, 5.59, 34.81], [5.57, 1.8, 33.39], [1.68, 1.81, 33.38], [1.74, 3.69, 31.71], [5.53, 3.69, 31.71], [7.44, 7.43, 30.05], [7.44, 3.78, 30.0], [7.39, 5.63, 28.59], [7.39, 1.8, 28.63], [1.76, 1.86, 27.1], [5.47, 1.77, 27.22], [5.98, 7.56, 25.32]], "relaxed_positions_A": [[7.56, 5.15, 6.88], [3.79, 1.86, 6.86], [3.79, 7.56, 7.42], [7.57, 7.23, 7.65], [5.38, 2.33, 7.9], [2.0, 5.3, 7.94], [5.57, 5.29, 7.94], [2.19, 2.33, 7.89], [7.57, 3.7, 8.68], [5.71, 7.5, 8.99], [1.86, 7.49, 8.98], [1.9, 3.81, 9.33], [5.67, 3.8, 9.33], [3.78, 3.8, 10.13], [3.78, 7.56, 10.45], [5.98, 5.35, 10.65], [1.6, 2.23, 10.62], [5.97, 2.23, 10.62], [1.59, 5.35, 10.65], [7.57, 0.0, 11.01], [3.78, 1.86, 11.85], [3.78, 5.72, 11.87], [7.57, 5.7, 11.9], [7.57, 1.88, 11.88], [0.0, 3.78, 12.77], [3.78, 3.78, 13.24], [1.55, 6.02, 13.24], [6.02, 1.55, 13.24], [1.55, 1.55, 13.24], [6.02, 6.02, 13.24], [3.78, 0.0, 13.72], [1.89, 3.78, 14.58], [5.68, 3.78, 14.58], [5.68, 0.0, 14.58], [1.89, 0.0, 14.58], [0.0, 7.57, 15.44], [7.57, 3.78, 15.92], [2.23, 1.55, 15.92], [5.34, 6.02, 15.92], [2.23, 6.02, 15.92], [5.34, 1.55, 15.92], [3.78, 3.78, 16.4], [0.0, 5.68, 17.26], [0.0, 1.89, 17.26], [3.78, 1.89, 17.26], [3.78, 5.68, 17.26], [3.78, 0.0, 18.12], [0.0, 7.57, 18.6], [5.34, 2.23, 18.6], [2.23, 5.34, 18.6], [5.34, 5.34, 18.6], [2.23, 2.23, 18.6], [0.0, 3.78, 19.07], [5.64, 0.0, 19.91], [1.92, 7.57, 19.91], [1.9, 3.78, 19.92], [5.66, 3.78, 19.91], [3.78, 3.78, 20.83], [3.79, 7.57, 21.36], [5.98, 5.34, 21.23], [1.58, 2.21, 21.26], [5.99, 2.22, 21.22], [1.58, 5.36, 21.27], [7.56, 7.57, 21.7], [3.8, 1.92, 22.69], [3.8, 5.65, 22.69], [7.55, 5.68, 22.5], [7.55, 1.88, 22.5], [0.1, 3.78, 23.26], [3.97, 3.78, 24.15], [1.42, 6.03, 23.98], [6.02, 1.7, 23.87], [1.42, 1.54, 23.98], [6.04, 5.87, 23.89], [3.72, 0.0, 24.47], [6.05, 3.77, 24.97], [1.89, 7.57, 25.1], [1.77, 7.5, 49.14], [4.02, 7.47, 48.69], [3.3, 3.73, 48.69], [3.66, 5.6, 47.28], [3.66, 1.82, 47.21], [1.84, 5.63, 45.8], [5.48, 5.58, 45.8], [5.56, 7.49, 44.12], [1.77, 7.49, 44.12], [3.66, 3.65, 42.44], [3.67, 7.55, 42.44], [3.65, 1.82, 41.02], [3.65, 5.6, 41.02], [5.6, 5.6, 39.59], [1.71, 5.61, 39.59], [1.77, 7.49, 37.92], [5.56, 7.49, 37.91], [3.66, 7.44, 36.24], [3.67, 3.77, 36.24], [3.65, 5.6, 34.81], [3.65, 1.82, 34.81], [1.82, 5.6, 33.39], [5.49, 5.61, 33.38], [5.56, 7.49, 31.71], [1.77, 7.49, 31.71], [3.64, 3.64, 30.0], [3.64, 7.55, 30.03], [3.66, 1.79, 28.57], [3.65, 5.61, 28.6], [5.6, 5.75, 27.23], [1.72, 5.63, 27.08], [1.85, 3.78, 25.06], [5.55, 3.71, 49.14], [0.23, 3.69, 48.69], [7.09, 7.51, 48.69], [7.45, 1.82, 47.28], [7.44, 5.6, 47.21], [5.62, 1.84, 45.8], [1.7, 1.8, 45.8], [1.77, 3.71, 44.12], [5.56, 3.71, 44.12], [7.44, 7.44, 42.44], [7.45, 3.77, 42.44], [7.44, 5.6, 41.02], [7.44, 1.82, 41.02], [1.82, 1.81, 39.59], [5.49, 1.82, 39.59], [5.56, 3.71, 37.92], [1.77, 3.71, 37.91], [7.44, 3.65, 36.24], [7.45, 7.55, 36.24], [7.44, 1.82, 34.81], [7.44, 5.6, 34.81], [5.6, 1.81, 33.39], [1.71, 1.82, 33.38], [1.77, 3.71, 31.71], [5.56, 3.71, 31.71], [7.47, 7.42, 30.06], [7.47, 3.77, 30.01], [7.45, 5.62, 28.58], [7.45, 1.78, 28.63], [1.81, 1.85, 27.1], [5.54, 1.76, 27.22], [5.91, 7.56, 25.34]], "largest_force_eV_per_A": 0.035}, "notes_on_the_results": {"warnings": ["The slab of La₂Sn₂O₇ carries a field, by which its levels are put 0.85 eV lower at the interface than in its middle. The values are less sure for that.", "Alone, the slab of La₂Sn₂O₇ has states deep in its gap, as a face that isn't fully reconstructed does. Its bare levels, the dipole and the work may therefore be far from a real surface's, and so may the line-up where the crystals hardly bond.", "Ag₂ZnSnS₄'s bare levels, and so the dipole, are those of its partly filled plane, and may be far from a real surface's. So may the line-up, where the crystals hardly bond.", "The joined cell has next to no gap in r²SCAN, so the offsets depend on how the states there are filled.", "Alone, the slab of La₂Sn₂O₇ has rearranged, moving an atom of O by 2.8 Å. Its bare levels are that slab's, and the work is measured against it.", "The method joins the film to the table's slab again only where under 0.5 J/m² of work is left, so this joined cell is the search's own, and may not be the lowest. A lower one would have a higher work, and could have another line-up and dipole.", "The comparison with measurements had each search's own bare slabs and joined cell, so it doesn't test a work that is found this way."], "why_null": "Values of bare_ionisation_energy_eV, bare_electron_affinity_eV and interface_dipole_eV that aren't known to be sound are left out."}, "run_times": ["structure search with the learned potential PET-MAD and D3 (141 atoms): 805 s on 16 vCPUs (AMD EPYC).", "r²SCAN+rVV10 potentials and edges of a bulk crystal in our DFT code, 2 runs (8 to 22 atoms): 5 to 7 s each on 16 vCPUs (AMD EPYC).", "HSE06 band edges of a bulk crystal in our DFT code (22 atoms): 20 s on 60 vCPUs (AMD EPYC).", "HSE06 band edges of a bulk crystal in our DFT code (8 atoms): 12 s on 16 vCPUs (AMD EPYC).", "r²SCAN+rVV10 relaxation of a slab in our DFT code, 7 runs (64 to 141 atoms): 25 to 526 s each on 16 vCPUs (AMD EPYC, Intel Xeon).", "r²SCAN+rVV10 single point of a slab in our DFT code, 7 runs (64 to 141 atoms): 56 to 967 s each on 16 vCPUs (Intel Xeon).", "r²SCAN+rVV10 single point of the table's slab in our DFT code (77 atoms): 131 s on 16 vCPUs (Intel Xeon).", "HSE06 band edges of La₂Sn₂O₇, at listed points and over the zone, in our DFT code (22 atoms): 28 s on 16 vCPUs (AMD EPYC).", "HSE06 band edges of Ag₂ZnSnS₄, at listed points and over the zone, in our DFT code (8 atoms): 12 s on 16 vCPUs (AMD EPYC)."]}